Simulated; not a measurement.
{"formula": "Fr2SnBrCl5", "space_group": "I4mm", "property": "effective masses", "method": {"name": "r²SCAN+rVV10 without spin–orbit coupling or phonons, as the bare bands' conductivity masses, averaged over each edge's carriers at 300 K", "program": "The DFT code and BoltzTraP2 26.3.1", "known_error": "In our tests against HSE06 with spin–orbit coupling, r²SCAN's mean masses were 8% off for the electrons of 12 semiconductors and 13% off for the holes of nine, which were mostly too light."}, "notes": ["A carrier's mass is the harmonic mean over directions.", "The distance to the next band is the least at one k-point, among the states within 0.1 eV of the edge.", "Spin–orbit coupling on its heavy atoms can change the masses markedly.", "Spin–orbit coupling splits a degenerate valence top, and can make the holes' density-of-states mass lighter.", "The remaining notes are on the crystal's structure and ground state.", "Nearly all the compounds of Fr from which the hull is built are copies of like elements' compounds, so a missing competing phase is likelier than usual.", "The gap of a halide in r²SCAN+rVV10 is typically 25 to 35% too narrow, by our tests.", "With spin–orbit coupling a gap in r²SCAN+rVV10 is usually too narrow, so it needn't be nearer the real one than the gap without."], "structure": {"cell": {"a": 7.507, "c": 10.339}, "sites": [["Fr", "4b", 0, 0.5, 0], ["Sn", "2a", 0, 0, 0.2505], ["Br", "2a", 0, 0, 0.5026], ["Cl", "2a", 0, 0, 0.0137], ["Cl", "8c", 0.2318, 0.2318, 0.2503]], "relaxed_in": "r²SCAN+rVV10", "starting_structure": "a guess, made by putting other elements into another crystal's structure, with its cell estimated from like compounds, by learned potentials and a fit to DFT's volumes"}, "values": {"electron_mass_mₑ": 0.56, "electron_masses_by_direction_mₑ": {"in the ab plane": 0.6, "along c": 0.5}, "electron_density_of_states_mass_mₑ": 0.55, "effective_density_of_conduction_states_at_300_K_per_cm3": 1e+19, "conduction_bottom_at": "Γ", "distance_to_the_next_conduction_band_eV": 3.55, "hole_mass_mₑ": 2.4, "hole_masses_by_direction_mₑ": {"in the ab plane": 3.4, "along c": 1.6}, "hole_density_of_states_mass_mₑ": 4.0, "effective_density_of_valence_states_at_300_K_per_cm3": 2e+20, "valence_top_at": "Γ", "distance_to_the_next_valence_band_eV": 0.0}, "ground_state": {"method": "r²SCAN+rVV10", "program": "dft", "energy_above_hull_meV_per_atom": 3, "magnetic_order": "none"}, "notes_on_the_results": {"notes": ["Two bands meet at the valence top, to within 5 meV."]}, "run_times": {"this_property": ["r²SCAN+rVV10 single point with band energies (9 atoms, 3×3×3 k-mesh, bands at 27 k-points): 41 s on 4 vCPUs (Intel Xeon).", "r²SCAN+rVV10 single point with band energies, 4 runs (9 atoms, 3×3×3 k-mesh): from 28 s (bands at 137 k-points) to 73 s (bands at 320 k-points) on 16 vCPUs (Intel Xeon), summing to 3.2 min.", "BoltzTraP2, band interpolation and Boltzmann transport (9 atoms, 5 bands, 325 irreducible k-points): 3 s on 4 vCPUs (AMD EPYC).", "Together these used 54 vCPU-minutes."]}}